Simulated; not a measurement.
{"formula": "RaBAsO5", "space_group": "P3_121", "property": "effective masses", "method": {"name": "r²SCAN without spin–orbit coupling or phonons, as the bare bands' conductivity masses, averaged over each edge's carriers at 300 K", "program": "The DFT code and BoltzTraP2 26.3.1", "known_error": "In our tests against HSE06 with spin–orbit coupling, r²SCAN's mean masses were 8% off for the electrons of 12 semiconductors and 13% off for the holes of nine, which were mostly too light."}, "notes": ["A carrier's mass is the harmonic mean over directions.", "The distance to the next band is the least at one k-point, among the states within 0.1 eV of the edge.", "The remaining notes are on the crystal's structure and ground state.", "Nearly all the compounds of Ra from which the hull is built are copies of like elements' compounds, so a missing competing phase is likelier than usual.", "The gap in r²SCAN is typically 20 to 30% too narrow, by our tests."], "values": {"electron_mass_mₑ": 0.47, "electron_masses_by_direction_mₑ": {"in the ab plane": 0.45, "along c": 0.54}, "electron_density_of_states_mass_mₑ": 0.47, "effective_density_of_conduction_states_at_300_K_per_cm3": 8e+18, "conduction_bottom_at": "Γ", "distance_to_the_next_conduction_band_eV": 1.54, "hole_mass_mₑ": 2.3, "hole_masses_by_direction_mₑ": {"in the ab plane": 39, "along c": 0.8}, "hole_density_of_states_mass_mₑ": 4.8, "effective_density_of_valence_states_at_300_K_per_cm3": 2.6e+20, "valence_top_at": "Γ", "distance_to_the_next_valence_band_eV": 0.41}, "structure": {"cell": {"a": 7.452, "c": 7.215}, "sites": [["Ra", "3a", 0.392, 0, "1/3"], ["B", "3a", 0.9065, 0, "1/3"], ["As", "3b", 0.3877, 0, "5/6"], ["O", "3b", 0.9724, 0, "5/6"], ["O", "6c", 0.1389, 0.3151, 0.0226], ["O", "6c", 0.1546, 0.5772, 0.3074]], "relaxed_in": "r²SCAN", "starting_structure": "a guess, made by putting other elements into another crystal's structure, with its cell estimated from like compounds, by learned potentials and a fit to DFT's volumes"}, "ground_state": {"method": "r²SCAN", "program": "dft", "energy_above_hull_meV_per_atom": 0, "magnetic_order": "none"}, "run_times": {"this_property": ["r²SCAN single point with band energies, 5 runs (24 atoms, 36 k-points): from 10 s (bands at 27 k-points) to 66 s (bands at 320 k-points) on 16 vCPUs (AMD EPYC), summing to 4.0 min.", "BoltzTraP2, band interpolation and Boltzmann transport (24 atoms, 3 bands, 400 irreducible k-points): 4 s on 4 vCPUs (AMD EPYC).", "Together these used 65 vCPU-minutes."]}}